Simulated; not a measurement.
{"formula": "KSbTeO6", "space_group": "P312", "property": "Bader charges", "method": {"name": "r²SCAN, with Bader's analysis of the density", "program": "our DFT code", "known_error": "In our tests on over 100 crystals, our DFT code's and VASP's mean charges of an element differed by 0.01 e in the median, and by about 0.3 e at most, in perchlorates, where our DFT code's match a calculation with all the electrons."}, "notes": ["A Bader charge is not an oxidation state: in a salt it's usually smaller, and in an alloy it also counts how the atoms share the space.", "Our own script averages the atoms' charges, and gives any maximum of the density on a bond between two like atoms of a non-metal or metalloid to those atoms.", "The values leave out spin–orbit coupling.", "The remaining notes are on the crystal's structure and ground state.", "The gap in r²SCAN is typically 20 to 30% too narrow, by our tests."], "values": {"mean_charges_e": {"K": 0.9, "Sb": 3.04, "Te": 3.39, "O": -1.22}, "mean_basin_volumes_Å3": {"K": 20.8, "Sb": 9.3, "Te": 8.8, "O": 16.5}}, "structure": {"cell": {"a": 5.247, "c": 5.983}, "sites": [["K", "1a", 0, 0, 0], ["Sb", "1d", "1/3", "2/3", 0.5], ["Te", "1f", "2/3", "1/3", 0.5], ["O", "6l", 0.3867, 0.0083, 0.6836]], "relaxed_in": "r²SCAN", "starting_structure": "a guess, made by putting other elements into a known structure and scaling its cell"}, "ground_state": {"method": "r²SCAN", "program": "our DFT code", "energy_above_hull_meV_per_atom": 0, "magnetic_order": "none"}, "notes_on_the_results": {"notes": ["The basins leave out 3% of the cell, where the density is under 0.001 electrons per bohr³."]}, "run_times": {"this_property": ["Our DFT code, r²SCAN single point with Bader charges (9 atoms, 7×7×7 k-mesh): 12 s on 4 vCPUs (AMD EPYC)."]}}